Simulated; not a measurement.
{"series": "Pairs of an interstitial O with a defect on a site of Ga in β-Ga2O3, at the charge 0", "what_changes": "the partner", "about": "These values are gathered from the members' own records, and the series may have further members that aren't given here. A pair of members is compared in the methods that have both. The methods disagree on it if two put it in opposite orders, each by more than any stated margin, and it's otherwise too close to tell if one is within that margin. Signs are counted likewise. A percentage is null where the mean size is within the margin. Agreement between methods doesn't show that they're right.", "quantities": [{"quantity": "the relaxation volume, in Å³", "methods_and_checks": ["Plane-wave PAW DFT, from supercells' stresses, with each method on its own lattice. Against measurements, and as a share of their mean size, HSE06 missed the volumes of 12 dopants in Si, Ge, GaAs and diamond by 20% on average, the pressure shifts of 16 levels in Si, Ge, GaAs and InP by 19%, and the traceless dipoles of 6 defects in Si and diamond by 26%, with every clear sign right. Most of those levels' shifts are largely the band's own. No other host was checked, and so no oxide or nitride."], "members": [{"member": "Al on a site of Ga", "HSE06": 4.9, "DD-r²SCAN": 4.9, "r²SCAN": 5.0}, {"member": "In on a site of Ga", "note": "In the search this pair lay above its separated parts at every Fermi level, so it isn't bound, and would last only while they can't move.", "HSE06": 15.6, "DD-r²SCAN": 15.2, "r²SCAN": 15.6}], "agreement": {"margin": 0.7, "all methods": {"on_each_member's_sign": {"agree": 2, "disagree": 0}, "on_each_pair's_order": {"agree": 1, "disagree": 0}}, "DD-r²SCAN against HSE06": {"on_each_member's_sign": {"agree": 2, "disagree": 0}, "on_each_pair's_order": {"agree": 1, "disagree": 0}, "mean_difference": -0.2, "mean_absolute_difference_as_percent_of_the_mean_size": 2.0, "mean_absolute_difference_in_changes_between_members_as_percent_of_their_mean_size": 3.7}, "r²SCAN against HSE06": {"on_each_member's_sign": {"agree": 2, "disagree": 0}, "on_each_pair's_order": {"agree": 1, "disagree": 0}, "mean_difference": 0.05, "mean_absolute_difference_as_percent_of_the_mean_size": 0.5, "mean_absolute_difference_in_changes_between_members_as_percent_of_their_mean_size": 0.9}}}]}